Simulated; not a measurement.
{"formula": "Y3Ni2Sn2", "space_group": "Immm", "property": "orbital make-up of the electronic states", "method": {"name": "r²SCAN, with Löwdin's projections of the states", "program": "our DFT code", "known_error": "In our tests on 61 crystals, our DFT code and VASP agreed within 0.05 eV on a centre and 1 point on a share nine times in ten, but another choice of orbitals often changes a share by 10 to 60% of itself, and typically moves a centre by 0.1 eV, or by 0.3 for an early metal's d and 0.7 for a metal's p."}, "notes": ["Our DFT code projects the states on free atoms' orbitals, made orthogonal by Löwdin's method, and our own script averages over energy, so counts and shares are approximate.", "A shell's centre is the mean energy of the middle 80% of its filled states, over all its element's atoms, and its marks are the means around their 10% and 90% points. Its count includes its share of the bonds, so a formally empty shell has one too.", "Energies are from the Fermi level, and states are counted down to −12 eV, or −17 for Y 4d, Sn 5s and Sn 5p. A shell may have gaps between its marks, so its centre is a mean and needn't be a level. Weight in a distant band can pull a mark far out, and the centre too.", "Densities of states are of both spins, and are converged to about 5%, except beside narrow peaks and in dips. Those at the Fermi level are averaged over about 0.1 eV, so beside a steep edge they take in its tail.", "The rest of the states lies in shells that aren't named, such as most elements' outer s, or in no orbital, as between the atoms. Most metals' empty p shells aren't projected on, so their neighbours' counts and shares take in part of that weight.", "The d shell of Y is wide enough to take in part of the neighbours' states, so its weight in the filled states and at the Fermi level can be too high.", "These states are calculated without spin–orbit coupling, which would split Sn 5p."], "caution": "The crystal's structure or ground state is in some doubt; see the notes after the results.", "values": {"filled_shells": {"Y 4d": {"electrons_per_atom": 2.0, "centre_eV": -1.94, "lower_mark_eV": -5.7, "upper_mark_eV": -0.3}, "Ni 3d": {"electrons_per_atom": 8.8, "centre_eV": -1.93, "lower_mark_eV": -3.0, "upper_mark_eV": -0.9}, "Sn 5s": {"electrons_per_atom": 1.3, "centre_eV": -7.7, "lower_mark_eV": -8.4, "upper_mark_eV": -5.1}, "Sn 5p": {"electrons_per_atom": 3.3, "centre_eV": -2.26, "lower_mark_eV": -4.0, "upper_mark_eV": -0.5}}, "states_at_the_fermi_level_per_eV_per_atom": 0.46, "mean_states_per_eV_per_atom_in_ranges_from_the_fermi_level": {"−1.5 to 0 eV": 1.01, "−0.3 to 0 eV": 0.71, "0 to 0.3 eV": 0.48, "0 to 1.5 eV": 0.68}, "shares_at_the_fermi_level_percent": {"Y 4d": 41, "Sn 5p": 25, "Ni 3d": 21, "Sn 5s": 1, "the rest": 12}, "states_at_the_fermi_level_per_eV_per_atom_of_its_element": {"Y 4d": 0.44, "Ni 3d": 0.34, "Sn 5s": 0.011, "Sn 5p": 0.4}}, "structure": {"cell": {"a": 4.389, "b": 4.224, "c": 17.649}, "sites": [["Y", "2a", 0, 0, 0], ["Y", "4j", 0.5, 0, 0.1731], ["Ni", "4i", 0, 0, 0.4372], ["Sn", "4j", 0.5, 0, 0.357]], "relaxed_in": "r²SCAN", "starting_structure": "a guess, made by putting other elements into a known structure and scaling its cell"}, "ground_state": {"method": "r²SCAN", "program": "our DFT code", "energy_above_hull_meV_per_atom": 78, "magnetic_order": "antiferromagnetic"}, "notes_on_the_results": {"notes": ["Within 1.5 eV of the Fermi level the density of states, per eV and atom and averaged over about 0.1 eV, is highest (1.83) at the lower end of that range. Within 1.5 eV of the Fermi level it is lowest (0.39) at +0.10 eV.", "The remaining notes are on the crystal's structure and ground state.", "Only some starts reach its moments, and DFT often gives such a metal moments that the real one lacks, so this one's may not be real."]}, "run_times": {"this_property": ["Our DFT code, r²SCAN single point with density of states (14 atoms, 6×6×6 k-mesh, 1,584-point k-mesh for the density of states, spin-polarised): 7.3 min on 16 vCPUs (Intel Xeon)."]}}